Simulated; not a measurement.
{"reaction": "Mo(CH2CHCH2)Cp(CO)2 + CH3CH(CH3)OH → Mo(CH3CH(CH3)O)Cp(CO)2 + CH3CHCH2", "what": "Protolysis in the gas: the CH3CH(CH3)O of CH3CH(CH3)OH takes the place of CH2CHCH2 on Mo, and that leaves with its H.", "abbreviations": {"Cp": "cyclopentadienyl, C5H5", "CH2CHCH2": "allyl", "CH3CH(CH3)O": "isopropoxide"}, "about": "One reaction of two uncharged molecules in the gas. The first is a precursor for atomic layer or chemical vapour deposition, a fragment of one or the product of its earlier exchanges, and the other a co-reactant, etchant, by-product or radical that it may meet. Such reactions run where doses overlap, and are only analogues of those on a surface. The reaction was listed by rule, so the same pair may react faster in another way, and its molecules may never have been made. Each is taken as a monomer, though some, such as BH3 and many of Al's, dimerise. Formulas show which atoms are joined, and no multiple bonds.", "method": {"program": "PySCF 2.15.1, in Gaussian basis sets with density fitting. Elements beyond Kr have scalar-relativistic core potentials, and lighter ones no relativity.", "search": "The learned potential OrbMol-v2 searched each molecule's shapes, conformers and spins. It sought the path from random guesses with the bonds half made, and by drawing the free molecules together, and followed each saddle down on both sides. Isomers of one complex are taken to interconvert freely.", "structures": "The lowest few forms of each molecule and the lowest path's saddles were relaxed in ωB97X-D3(BJ), in def2-TZVP with def2-SVP on C and H. So were that path's intermediates, and the reactants' complex and the deepest one where the potential binds them by over 34 kJ/mol, in one whole spin. That functional also gave the harmonic vibrations (by finite differences), the dipoles, the Mayer bond orders and the Hirshfeld charges, whose free atoms are spherical, spin-restricted Hartree–Fock ones.", "energies": "Single points on those structures in def2-TZVPD, with no counterpoise correction. ωB97M-V is the main method, and each molecule has the spin that is lowest in it. Open shells are unrestricted, and so is a singlet saddle, pair's complex or molecule with a partly filled d shell, where ωB97X-D3(BJ) finds that lower. Those states were tested for stability only in that functional, from which the others start. The d⁰ molecules of Cr, Ru and Os were tested too, unless a doubt says otherwise, but are taken as open shells only where all four functionals prefer that by 8 kJ/mol or more, since exact exchange favours it. Other singlet molecules are restricted and untested. r²SCAN has no exact exchange, and usually puts barriers too low. Spin–orbit coupling is left out, but for the levels of free O, OH and halogen atoms, which are from separate first-order PBE0 runs in our DFT code.", "thermal_terms": "Ideal gases at 1 bar, of rigid rotors with unscaled harmonic vibrations, each in one conformer. The entropy of modes under about 100 cm⁻¹ is damped by Grimme's formula. All the methods share these terms.", "rates": "Transition-state theory from the free reactants over each saddle, with Eckart's tunnelling. That is in series with their meeting, as hard spheres 5 Å across, and with the products' parting, by detailed balance with such a meeting (or for a single product, with its falling apart at kT/h). They're forward rates, in the limit of high pressure, with any complex in a steady state. An error of 10 kJ/mol changes one eightfold at 300 °C. The shared entropies' error can be tenfold too, and isn't in the spread."}, "known_errors": ["Against measurements on small molecules, ωB97M-V missed three of our five marks. Its reaction enthalpies are off by 7 kJ/mol on average (8%) in 27 cases with no transition metal, which passed, and by 20 (24%) in 14 with one, which missed. Its 16 rates of abstraction are off threefold on average, which passed. Its 12 other rates are off twentyfold, and their changes between like cases by 106%, which missed. The worst are its only two of transition metals: Ti(NMe2)4 with NH3 is ten million times too slow, for no known reason, and Fe(CO)4 with H2, which changes spin, 20,000 times too fast. Its 20 activation energies are off by 7 kJ/mol (42%), which missed. In that order CCSD(T), which lacks that Ti case, is off by 6%, 16%, elevenfold, eightfold and 21%. Four more cases have no calculated rate. Nearly all the rates are of silanes and germanes, and none is of Mo, W, Ru, Rh or Ir, nor of an exchange between centres, a silylation, an addition to an oxo or a transfer of O.", "In 47 random cases with a rate, most of them small, a separate search from other random starts gave one over ten times higher in 1 (2%), by 300,000 times, and over ten times lower in 2.", "DFT refines only the potential's lowest saddle for a stage, unless that fails. "], "molecules": {"Mo(CH2CHCH2)Cp(CO)2": {"spin": "singlet", "reacting_bonds": ["Mo–C 2.20 Å, order 0.59; summed over that group's 3 donor atoms, 1.98"], "charges_e": ["Mo +0.38"], "dipole_D": 3.95, "symmetry_number": 1}, "CH3CH(CH3)OH": {"spin": "singlet", "reacting_bonds": ["H–O 0.96 Å, order 0.98"], "dipole_D": 1.7, "symmetry_number": 1}, "Mo(CH3CH(CH3)O)Cp(CO)2": {"spin": "singlet", "reacting_bonds": ["Mo–O 1.90 Å, order 0.99"], "charges_e": ["Mo +0.46"], "dipole_D": 2.92, "symmetry_number": 1}, "CH3CHCH2": {"spin": "singlet", "reacting_bonds": ["H–C 1.10 Å, order 0.96"], "dipole_D": 0.39, "symmetry_number": 1}}, "reaction_enthalpy_at_298_K_kJ_mol": {"ωB97M-V": 45.2, "PW6B95-D3(BJ)": 47.4, "PBE0-D3(BJ)": 55.3, "r²SCAN-D4": 33.9, "range": "21.4 kJ/mol, 47% of their mean size", "signs": "agree"}, "of_which_zero_point_kJ_mol": -6.2, "reaction_entropy_at_298_K_J_mol_K": 20.5, "ωB97M-V_reaction_free_energy_at_1_bar_kJ_mol": {"100 °C": 38.2, "200 °C": 37.2, "300 °C": 36.4, "400 °C": 35.7}, "paths": [{"whole_spin": "singlet", "tries": 300, "path": "The lowest found. A lower one may exist.", "stages": [{"saddle_between": "the reactants' complex and the products' complex, by descents on the potential, whose saddle is like this one", "imaginary_mode_cm-1": "1290i", "enthalpy_over_the_free_reactants_at_298_K_kJ_mol": {"ωB97M-V": 91.2, "PW6B95-D3(BJ)": 92.5, "PBE0-D3(BJ)": 84.2, "r²SCAN-D4": 62.7, "range": "29.8 kJ/mol, 36% of their mean size", "signs": "agree"}, "of_which_zero_point_kJ_mol": -10.6, "entropy_at_298_K_J_mol_K": -184.2, "parting": ["Mo–C 2.46 Å, order 0.58; summed over that group's 3 donor atoms, 0.80", "H–O 1.25 Å, order 0.37"], "forming": ["Mo–O 2.10 Å, order 0.44", "H–C 1.35 Å, order 0.58"], "charge_on_the_first_reactants_atoms_e": 0.04, "structure_Å": "Mo 0.00 0.00 0.00; C -0.86 2.31 -0.01; H -0.72 2.67 -1.04; H -1.89 2.17 0.30; C 0.02 2.81 0.96; H -0.27 2.66 2.01; C 1.31 3.35 0.72; H 1.83 3.80 1.57; H 1.46 3.85 -0.24; C -0.52 -0.18 2.35; H -0.75 0.66 3.01; C 0.75 -0.77 2.17; H 1.68 -0.42 2.61; C 0.62 -1.84 1.24; H 1.42 -2.50 0.92; C -0.76 -1.93 0.86; H -1.20 -2.69 0.22; C -1.46 -0.88 1.53; H -2.53 -0.69 1.49; C -1.53 0.09 -1.22; O -2.42 0.13 -1.94; C 0.61 -0.86 -1.64; O 0.91 -1.46 -2.58; C 2.90 1.49 -2.12; H 2.94 2.57 -1.94; H 3.73 1.23 -2.80; H 1.95 1.25 -2.62; C 3.02 0.72 -0.81; H 3.05 -0.36 -1.02; C 4.27 1.10 -0.02; H 4.32 0.53 0.92; H 4.27 2.17 0.22; H 5.18 0.87 -0.61; O 1.87 0.95 0.01; H 1.79 2.13 0.42"}], "lowest_complexes_found": [{"what": "the products' complex", "enthalpy_over_the_free_reactants_at_298_K_kJ_mol": {"ωB97M-V": 7.1, "PW6B95-D3(BJ)": 10.3, "PBE0-D3(BJ)": 16.6, "r²SCAN-D4": 0.7, "range": "15.9 kJ/mol, 183% of their mean size", "signs": "too near zero to tell"}, "entropy_at_298_K_J_mol_K": -184.2, "parting": ["Mo–C 2.31 Å, order 0.65; summed over that group's 3 donor atoms, 1.33", "H–O 3.39 Å, order 0.00"], "forming": ["Mo–O 2.03 Å, order 0.74", "H–C 1.10 Å, order 0.96"], "charge_on_the_first_reactants_atoms_e": 0.26}]}], "rates": {"°C": [100, 200, 300, 400], "log10_rate_constant_cm3_per_molecule_and_s": {"ωB97M-V": [-28.4, -25.8, -24.0, -22.7], "PW6B95-D3(BJ)": [-28.6, -25.9, -24.1, -22.8], "PBE0-D3(BJ)": [-27.4, -25.0, -23.4, -22.2], "r²SCAN-D4": [-24.4, -22.6, -21.4, -20.5], "range": [4.2, 3.3, 2.7, 2.3]}, "ωB97M-V_log10_chance_per_collision": [-18.9, -16.3, -14.6, -13.4], "ωB97M-V_limited_at_300_°C_by": "a saddle", "ωB97M-V_tunnelling_factor_at_the_highest_saddle": [3.3, 2.0, 1.6, 1.4]}, "run_times": ["search over shapes, conformers and spins, with the learned potential OrbMol-v2, 3 runs (9 to 23 atoms): 19 to 249 s each on 4 vCPUs (AMD EPYC).", "ωB97X-D3(BJ) relaxations and vibrations, and single points in four functionals, in PySCF (23 atoms): 2,942 s on 8 vCPUs (Intel Xeon).", "ωB97X-D3(BJ) relaxations and vibrations, and single points in four functionals, in PySCF, 2 runs (9 to 12 atoms): 117 to 201 s each on 4 vCPUs (AMD EPYC).", "search over shapes, conformers and spins, with the learned potential OrbMol-v2 (26 atoms): 327 s on 16 vCPUs (AMD EPYC).", "ωB97X-D3(BJ) relaxations and vibrations, and single points in four functionals, in PySCF (26 atoms): 13,709 s on 16 vCPUs (AMD EPYC).", "search for a reaction's path, with the learned potential OrbMol-v2, 3 runs (35 atoms): 2,354 to 3,023 s each on 16 vCPUs (AMD EPYC).", "ωB97X-D3(BJ) saddle search and vibrations, and single points in four functionals, in PySCF (35 atoms): 10,097 s on 16 vCPUs (AMD EPYC).", "ωB97X-D3(BJ) relaxation of a complex, its vibrations, and single points in four functionals, in PySCF (35 atoms): 12,057 s on 16 vCPUs (AMD EPYC)."]}